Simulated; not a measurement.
{"formula": "Zr3Mn2Cu", "space_group": "P4/mmm", "property": "plasma frequency and Fermi velocity", "method": {"name": "r²SCAN", "program": "The DFT code and BoltzTraP2 26.3.1", "known_error": "In our tests on 28 metals, its plasma frequencies missed the measured ones by 13% in the median and were mostly too high, most of all in the magnets Fe and FeSn, at 1.7 and 2.6 times the measured."}, "notes": ["BoltzTraP2 interpolated the bands from 180 irreducible k-points. The sums over the Fermi surface are at 300 K, without spin–orbit coupling. The plasma frequency is Drude's, unscreened. All electrons are taken to have one mean free path λ, which isn't calculated. Correlations that make electrons heavier are left out.", "These are the figures of the magnetic order that is given, and can change much with that order.", "The remaining notes are on the crystal's structure and ground state.", "r²SCAN can give a metal moments that are too large, or that the real one lacks, and can choose the wrong order.", "r²SCAN's large moments on Mn made several metals' volumes over 5% too large in our tests."], "values": {"plasma_frequency_eV": 4.46, "rms_fermi_velocity_1e5_m_per_s": 4.29, "resistivity_times_mean_free_path_1e-16_ohm_m2": 11.2, "lowest_plasma_frequency_eV": 3.32, "highest_plasma_frequency_eV": 4.94, "resistivity_times_mean_free_path_along_best_axis_1e-16_ohm_m2": 9.04, "resistivity_times_mean_free_path_along_worst_axis_1e-16_ohm_m2": 21.5, "spin_polarisation_of_current_percent": 15}, "structure": {"cell": {"a": 3.176, "c": 11.011}, "sites": [["Zr", "1a", 0, 0, 0], ["Zr", "2g", 0, 0, 0.3434], ["Mn", "2h", 0.5, 0.5, 0.1751], ["Cu", "1d", 0.5, 0.5, 0.5]], "relaxed_in": "r²SCAN", "starting_structure": "a guess, made by putting other elements into a known structure and scaling its cell"}, "ground_state": {"method": "r²SCAN", "program": "dft", "energy_above_hull_meV_per_atom": 90, "magnetic_order": "ferrimagnetic"}, "notes_on_the_results": {"notes": ["The plasma frequency is 4.94 eV in the ab plane and 3.32 along c, with a root mean square of 4.46.", "The resistivity times λ is 9.04 × 10⁻¹⁶ Ω m² in the ab plane and 21.5 along c, with a harmonic mean of 11.2.", "The mean plasma frequency is 3.38 eV for the majority spin and 2.92 eV for the minority spin, which add in squares. In these sums the two spins have 0.33 and 0.44 states per eV and atom, with root-mean-square velocities of 4.95 and 3.72 × 10⁵ m/s. With one relaxation time, the current's spin polarisation is 15%, in favour of the majority spin."]}, "run_times": {"this_property": ["r²SCAN single point with band energies, 3 runs (6 atoms, 968 k-points, spin-polarised): from 14 s (bands at 84 k-points) to 17 s (bands at 320 k-points) on 16 vCPUs (AMD EPYC), summing to 46 s.", "BoltzTraP2, band interpolation and Boltzmann transport, 2 runs (6 atoms): 13 s (14 bands, 180 irreducible k-points) and 14 s (13 bands, 84 irreducible k-points) on 4 vCPUs (AMD EPYC).", "Together these used 14 vCPU-minutes."]}}